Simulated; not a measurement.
{"series": "Ordered monolayers: Ge–H* + R–C≡CH → Ge–CH=CHR*; Ge(111), with one H on each top Ge atom; 3.61 molecules per nm²", "what_changes": "the tail", "about": "These values are gathered from the members' own records, and the series may have further members that aren't given here. A pair of members is compared in the methods that have both. The methods disagree on it if two put it in opposite orders, each by more than any stated margin, and it's otherwise too close to tell if one is within that margin. Signs are counted likewise. A percentage is null where the mean size is within the margin. Agreement between methods doesn't show that they're right.", "quantities": [{"quantity": "the energy of the equation, per molecule, in eV", "methods_and_checks": ["Plane-wave PAW DFT in VASP 6.6.1, at 0 K with no vibrations. rev-vdW-DF2 relaxed the structures, and r²SCAN+rVV10, optB88-vdW and BEEF-vdW are single points on those. These calculations missed our marks against measured monolayers, as their changes of work function are off by 69 to 87%, mostly too negative, and their energies are unchecked. A second, harder search of 55 random layers found a packing over 0.1 eV lower for 3 of them, by up to 0.3 eV (16%). It moved their changes of work function, which depend strongly on the packing, by about 0.14 eV (12%) on average, and by up to 1.6 eV."], "members": [{"member": "R = butyl", "rev-vdW-DF2": -2.15, "r²SCAN+rVV10": -2.26, "optB88-vdW": -2.29, "BEEF-vdW": -1.94}, {"member": "R = phenyl", "rev-vdW-DF2": -2.24, "r²SCAN+rVV10": -2.37, "optB88-vdW": -2.36, "BEEF-vdW": -2.08}, {"member": "R = octyl", "rev-vdW-DF2": -2.49, "r²SCAN+rVV10": -2.6, "optB88-vdW": -2.77, "BEEF-vdW": -2.24}, {"member": "R = 1H,1H,2H,2H-perfluorodecyl", "rev-vdW-DF2": -2.49, "r²SCAN+rVV10": -2.8, "optB88-vdW": -3.03, "BEEF-vdW": -2.55}, {"member": "R = dodecyl", "rev-vdW-DF2": -2.85, "r²SCAN+rVV10": -2.97, "optB88-vdW": -3.27, "BEEF-vdW": -2.47}, {"member": "R = octadecyl", "rev-vdW-DF2": -3.4, "r²SCAN+rVV10": -3.51, "optB88-vdW": -4.03, "BEEF-vdW": -2.91}], "agreement": {"margin": 0.1, "all methods": {"on_each_member's_sign": {"agree": 6, "disagree": 0}, "on_each_pair's_order": {"agree": 12, "disagree": 0, "too_close_to_tell": 3}}, "r²SCAN+rVV10 against rev-vdW-DF2": {"on_each_member's_sign": {"agree": 6, "disagree": 0}, "on_each_pair's_order": {"agree": 13, "disagree": 0, "too_close_to_tell": 2}, "mean_difference": -0.148, "mean_absolute_difference_as_percent_of_the_mean_size": 5.7, "mean_absolute_difference_in_changes_between_members_as_percent_of_their_mean_size": 13.2}, "optB88-vdW against rev-vdW-DF2": {"on_each_member's_sign": {"agree": 6, "disagree": 0}, "on_each_pair's_order": {"agree": 13, "disagree": 0, "too_close_to_tell": 2}, "mean_difference": -0.355, "mean_absolute_difference_as_percent_of_the_mean_size": 13.6, "mean_absolute_difference_in_changes_between_members_as_percent_of_their_mean_size": 48.1}, "BEEF-vdW against rev-vdW-DF2": {"on_each_member's_sign": {"agree": 6, "disagree": 0}, "on_each_pair's_order": {"agree": 12, "disagree": 0, "too_close_to_tell": 3}, "mean_difference": 0.238, "mean_absolute_difference_as_percent_of_the_mean_size": 9.9, "mean_absolute_difference_in_changes_between_members_as_percent_of_their_mean_size": 42.7}}}, {"quantity": "the change of work function, in eV", "methods_and_checks": ["Plane-wave PAW DFT in VASP 6.6.1, at 0 K with no vibrations. rev-vdW-DF2 relaxed the structures, and r²SCAN+rVV10, optB88-vdW and BEEF-vdW are single points on those. These calculations missed our marks against measured monolayers, as their changes of work function are off by 69 to 87%, mostly too negative, and their energies are unchecked. A second, harder search of 55 random layers found a packing over 0.1 eV lower for 3 of them, by up to 0.3 eV (16%). It moved their changes of work function, which depend strongly on the packing, by about 0.14 eV (12%) on average, and by up to 1.6 eV."], "members": [{"member": "R = butyl", "rev-vdW-DF2": -0.85, "r²SCAN+rVV10": -0.86, "optB88-vdW": -0.85, "BEEF-vdW": -0.86}, {"member": "R = phenyl", "rev-vdW-DF2": -0.82, "r²SCAN+rVV10": -0.83, "optB88-vdW": -0.83, "BEEF-vdW": -0.82}, {"member": "R = octyl", "rev-vdW-DF2": -0.87, "r²SCAN+rVV10": -0.88, "optB88-vdW": -0.88, "BEEF-vdW": -0.88}, {"member": "R = 1H,1H,2H,2H-perfluorodecyl", "rev-vdW-DF2": 0.78, "r²SCAN+rVV10": 0.78, "optB88-vdW": 0.78, "BEEF-vdW": 0.8}, {"member": "R = dodecyl", "rev-vdW-DF2": -0.86, "r²SCAN+rVV10": -0.87, "optB88-vdW": -0.87, "BEEF-vdW": -0.87}, {"member": "R = octadecyl", "rev-vdW-DF2": -0.86, "r²SCAN+rVV10": -0.87, "optB88-vdW": -0.87, "BEEF-vdW": -0.87}], "agreement": {"margin": 0.3, "all methods": {"on_each_member's_sign": {"agree": 6, "disagree": 0}, "on_each_pair's_order": {"agree": 5, "disagree": 0, "too_close_to_tell": 10}}, "r²SCAN+rVV10 against rev-vdW-DF2": {"on_each_member's_sign": {"agree": 6, "disagree": 0}, "on_each_pair's_order": {"agree": 5, "disagree": 0, "too_close_to_tell": 10}, "mean_difference": -0.00833, "mean_absolute_difference_as_percent_of_the_mean_size": 1.0, "mean_absolute_difference_in_changes_between_members_as_percent_of_their_mean_size": 0.6}, "optB88-vdW against rev-vdW-DF2": {"on_each_member's_sign": {"agree": 6, "disagree": 0}, "on_each_pair's_order": {"agree": 5, "disagree": 0, "too_close_to_tell": 10}, "mean_difference": -0.00667, "mean_absolute_difference_as_percent_of_the_mean_size": 0.8, "mean_absolute_difference_in_changes_between_members_as_percent_of_their_mean_size": 1.0}, "BEEF-vdW against rev-vdW-DF2": {"on_each_member's_sign": {"agree": 6, "disagree": 0}, "on_each_pair's_order": {"agree": 5, "disagree": 0, "too_close_to_tell": 10}, "mean_difference": -0.00333, "mean_absolute_difference_as_percent_of_the_mean_size": 1.2, "mean_absolute_difference_in_changes_between_members_as_percent_of_their_mean_size": 2.1}}}]}